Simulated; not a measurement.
{"formula": "Ba4Cu3In", "space_group": "Pmm2", "property": "plasma frequency and Fermi velocity", "method": {"name": "r²SCAN", "program": "The DFT code and BoltzTraP2 26.3.1", "known_error": "In our tests on 28 metals, its plasma frequencies missed the measured ones by 13% in the median and were mostly too high, most of all in the magnets Fe and FeSn, at 1.7 and 2.6 times the measured."}, "notes": ["BoltzTraP2 interpolated the bands from 900 irreducible k-points. The sums over the Fermi surface are at 300 K, without spin–orbit coupling. The plasma frequency is Drude's, unscreened. All electrons are taken to have one mean free path λ, which isn't calculated. Correlations that make electrons heavier are left out."], "caution": "The crystal's structure or ground state is in some doubt; see the notes after the results.", "structure": {"cell": {"a": 5.022, "b": 4.715, "c": 11.584}, "sites": [["Ba", "1a", 0, 0, 0], ["Ba", "1b", 0, 0.5, 0.3023], ["Ba", "1c", 0.5, 0, 0.4998], ["Ba", "1d", 0.5, 0.5, 0.7773], ["Cu", "1a", 0, 0, 0.6773], ["Cu", "1b", 0, 0.5, 0.5999], ["Cu", "1c", 0.5, 0, 0.2024], ["In", "1d", 0.5, 0.5, 0.0961]], "relaxed_in": "r²SCAN", "starting_structure": "a guess, made by putting other elements into a known structure and scaling its cell"}, "values": {"plasma_frequency_eV": 2.48, "rms_fermi_velocity_1e5_m_per_s": 2.85, "resistivity_times_mean_free_path_1e-16_ohm_m2": 25.5, "lowest_plasma_frequency_eV": 1.62, "highest_plasma_frequency_eV": 2.97, "resistivity_times_mean_free_path_along_best_axis_1e-16_ohm_m2": 19.8, "resistivity_times_mean_free_path_along_worst_axis_1e-16_ohm_m2": 45.1}, "ground_state": {"method": "r²SCAN", "program": "dft", "energy_above_hull_meV_per_atom": 101, "magnetic_order": "none"}, "notes_on_the_results": {"notes": ["The plasma frequency is 2.97 eV along b, 2.65 along a and 1.62 along c, with a root mean square of 2.48. On their own k-mesh, these sums have 0.99 states per eV and atom at the Fermi level.", "The resistivity times λ is 19.8 × 10⁻¹⁶ Ω m² along b, 22.1 along a and 45.1 along c, with a harmonic mean of 25.5.", "The remaining notes are on the crystal's structure and ground state.", "The crystal's relaxation moved far from the starting structure."]}, "run_times": {"this_property": ["r²SCAN single point with band energies (8 atoms, 168 k-points, bands at 64 k-points): 31 s on 4 vCPUs (AMD EPYC).", "r²SCAN single point with band energies, 6 runs (8 atoms, 168 k-points): from 15 s (bands at 140 k-points) to 33 s (bands at 900 k-points) on 16 vCPUs (AMD EPYC), summing to 2.5 min.", "BoltzTraP2, band interpolation and Boltzmann transport, 4 runs (8 atoms, 6 bands): from 3 s (64 irreducible k-points) to 6 s (900 irreducible k-points) on 4 vCPUs (Intel Xeon), summing to 15 s.", "Together these used 43 vCPU-minutes."]}}